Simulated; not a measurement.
{"material": "P-3m1 Mg₃Nb₆O₁₁(01-12) on Pm-3m CsAu(110)", "family": "junctions of semiconductors and insulators", "design": {"substrate": "CsAu", "film": "Mg3Nb6O11", "fit": 1}, "method": "One abrupt interface between two stoichiometric slabs in vacuum, at 0 K, with the film strained to the substrate. Indices are on the axes of each space group's standard setting. Each crystal was relaxed beforehand in r²SCAN+rVV10 in VASP. The learned potential PET-MAD ranked its faces and endings, and with D3 chose the arrangement, and but for magnetic metals and some other magnets set the film's thinning and inner displacements and each slab's far face, which DFT holds as they are. r²SCAN+rVV10 in our DFT code (PAW, 480 eV, dipole correction) relaxed up to 6 Å on each side of the interface, and the same atoms of each slab alone, for up to three pairs of endings. The values are those of the pair with the highest work of separation less the cost of its two cuts, which is the potential's less what the bare slabs gain in DFT. Band edges are those of the unstrained bulk crystals in HSE06, plus any spin–orbit shift from r²SCAN in VASP, lined up by the atoms' potentials in each slab's middle, and followed to the interface along any field there.", "check_against_measurements": {"summary": "The valence offsets were compared with published measurements on 103 pairs, whatever face was measured, and the conduction offsets on 40, many of them derived from measured gaps. They were 0.91 and 0.93 eV off (root mean square). Half of the valence offsets were within 0.38 eV, but 19 missed by over 1 eV, and the worst by 3.9 eV. Sorted afterwards, those with a face that is said to be made neutral by a partly filled plane, or with a warning of a field, did no better than predicting no change, and those with a gap of over 6 eV were about 1.2 eV off. The work and the dipole are unchecked. About a fifth of the library was added after this comparison: most of its magnets, ordered alloys and semimetals, every crystal of over 24 atoms, and those with Pr, Nd or a noble gas.", "properties": {"valence offset": {"bar": "missed, with a mean error in a change of 0.92 eV, against a bar of 0.35 and 1.76 for predicting no change", "least_change_taken_as_resolved": "0.95 eV"}, "conduction offset": {"bar": "missed, with a mean error in a change of 0.70 eV, against a bar of 0.35 and 1.42 for predicting no change", "least_change_taken_as_resolved": "0.95 eV"}}}, "warnings": ["Nothing tests how far the two crystals would react in time, or whether this interface could be grown. Other faces, endings or oxygen contents can give very different values."], "caution": "Some of these results are doubtful; see the notes after them.", "substrate": {"formula": "CsAu", "space_group": "Pm-3m", "lattice_lengths_A": [4.21, 4.21, 4.21], "face": "(110)", "cells_in_the_ending": 1, "outer_planes_before_relaxing": "CsAu, CsAu at 3.0 Å", "on_the_relaxed_bare_face": "each element's outermost atom lies at a depth of 0.0 Å for Cs and 0.2 Å for Au", "hse06_gap_eV": 1.07, "r2scan_rvv10_gap_without_spin_orbit_coupling_eV": 1.21, "spin_orbit_coupling_included": true, "bare_ionisation_energy_eV": 3.42, "bare_electron_affinity_eV": 2.35}, "film": {"formula": "Mg3Nb6O11", "space_group": "P-3m1", "lattice_lengths_A": [6.031, 6.031, 7.445], "face": "(01-12)", "cells_in_the_ending": 1, "outer_planes_before_relaxing": "O, NbO₂ at 0.5 Å, MgNb₂O₂ at 1.0 Å, MgO at 1.5 Å (the cut goes through a plane of O₂, and leaves it partly filled, with O)", "on_the_relaxed_bare_face": "each element's outermost atom lies at a depth of 0.0 Å for O, 0.9 Å for Nb and 1.4 Å for Mg", "note": "The lattice lengths are the unstrained crystal's, and the bare levels the strained film's.", "hse06_gap_eV": 1.18, "r2scan_rvv10_gap_without_spin_orbit_coupling_eV": 0.48, "spin_orbit_coupling_included": true, "bare_ionisation_energy_eV": 3.87, "bare_electron_affinity_eV": 2.69}, "fit": "1 cell of Mg₃Nb₆O₁₁(01-12) on 3 of CsAu(110), with [2-1-10] along [1-10], in 75.2 Å² and 208 atoms; the film is strained by −1.3% and −1.6% in the plane and +1.4% along its normal", "values": {"valence_offset_eV": 0.5, "conduction_offset_eV": 0.61, "work_of_separation_J_per_m2": 1.02, "shortest_distance_across_A": 2.74, "interface_dipole_eV": 0.95, "alignment": "staggered (type II), with the lower conduction edge in CsAu and the higher valence edge in Mg₃Nb₆O₁₁"}, "standard_errors": {}, "definitions": {"valence_offset_eV": "The film's valence edge less the substrate's.", "conduction_offset_eV": "The film's conduction edge less the substrate's.", "work_of_separation_J_per_m2": "The energy to part the interface into two relaxed slabs, with the film still strained.", "shortest_distance_across_A": "The shortest distance between an atom of the substrate and one of the film.", "interface_dipole_eV": "How far joining raises the film's levels against the substrate's, from where a common vacuum level puts them."}, "search": ["the learned potential PET-MAD, with D3's dispersion, relaxed 32 placings, and has a work of separation of 1.01 J/m² for this one", "CsAu ends, before relaxing and in one cell of its face, in CsAu, CsAu at 3.0 Å", "Mg₃Nb₆O₁₁ ends, before relaxing and in one cell of its face, in O, NbO₂ at 0.5 Å, MgNb₂O₂ at 1.0 Å, MgO at 1.5 Å (the cut goes through a plane of O₂, and leaves it partly filled, with O)"], "other_endings": [], "bonding": "shortest distance across 2.74 Å (Nb–Au, the film's atom first); contacts within 1.17 times their covalent radii and 0.7 Å of both atoms' shortest: Nb–Au 5.3 per nm² at 2.74–3.18 Å, Mg–Au 1.3 per nm² at 2.75 Å, O–Cs 8.0 per nm² at 2.80–3.36 Å", "structure": {"cell_A": [[0.0, 5.953, 0.0], [-12.629, 0.0, 0.0], [0.0, 0.0, 60.48]], "symbols": "Cs Au Cs Au Cs Au Cs Au Cs Au Cs Au Cs Au Cs Au Cs Au Cs Au Cs Au Cs Au Cs Au Cs Au Cs Au Cs Au Cs Au Cs Au Cs Au Cs Au Cs Au Cs Au Cs Au Cs Au O Nb O O O O Mg Nb Nb Mg O Nb Nb Mg O O O O Nb O O Nb O O O O Mg Nb Nb Mg O Nb Nb Mg O O O O Nb O O Nb O O O O Mg Nb Nb Mg O Nb Nb Mg O O O O Nb O O Nb O O O O Mg Nb Nb Mg O Nb Nb Mg O O O O Nb O O Nb O O O O Mg Nb Nb Mg O Nb Nb Mg O O O O Nb O O Nb O O O O Mg Nb Nb Mg O Nb Nb Mg O O O O Nb O O Nb O O O O Mg Nb Nb Mg O Nb Nb Mg O O O O Nb O O Nb O O O O Mg Nb Nb Mg O Nb Nb Mg O O O O Nb O", "substrate_atoms": 48, "positions_from_the_learned_potential_A": [[-8.42, 2.98, 6.57], [-6.32, 0.0, 6.75], [-8.42, 0.0, 9.62], [-6.32, 2.98, 9.53], [-8.42, 2.98, 12.54], [-6.31, 0.0, 12.54], [-8.42, 0.0, 15.52], [-6.31, 2.98, 15.52], [-8.42, 2.98, 18.5], [-6.31, 0.0, 18.5], [-8.42, 0.0, 21.47], [-6.31, 2.98, 21.47], [-8.4, 2.96, 24.3], [-6.29, 5.92, 24.34], [-8.46, 5.77, 27.14], [-6.87, 2.74, 27.62], [-4.21, 2.98, 6.57], [-2.11, 0.0, 6.75], [-4.21, 0.0, 9.62], [-2.11, 2.98, 9.53], [-4.21, 2.98, 12.54], [-2.1, 0.0, 12.54], [-4.21, 0.0, 15.52], [-2.1, 2.98, 15.52], [-4.21, 2.98, 18.5], [-2.1, 0.0, 18.5], [-4.21, 0.0, 21.47], [-2.1, 2.98, 21.47], [-4.2, 2.88, 24.53], [-2.02, 0.04, 24.61], [-4.38, 5.61, 27.37], [-2.4, 2.83, 28.04], [-12.63, 2.98, 6.57], [-10.53, 0.0, 6.75], [-0.0, 0.0, 9.62], [-10.53, 2.98, 9.53], [0.0, 2.98, 12.54], [-10.52, 0.0, 12.54], [0.0, 0.0, 15.52], [-10.52, 2.98, 15.52], [0.0, 2.98, 18.5], [-10.52, 0.0, 18.5], [0.0, 0.0, 21.47], [-10.52, 2.98, 21.47], [-0.03, 3.12, 24.39], [-10.62, 0.1, 24.44], [-12.31, 0.96, 27.56], [-9.54, 2.88, 28.56], [-1.31, 2.66, 53.91], [-12.52, 1.84, 53.1], [-6.15, 4.21, 53.49], [-6.2, 1.15, 53.17], [-11.09, 3.02, 52.92], [-11.36, 0.29, 53.09], [-7.85, 4.42, 52.64], [-4.78, 5.59, 52.73], [-5.05, 2.81, 52.63], [-9.86, 1.47, 52.32], [-3.53, 1.4, 52.6], [-2.36, 3.17, 52.06], [-2.29, 5.86, 51.77], [-11.51, 4.66, 51.87], [-8.6, 0.01, 51.81], [-8.48, 2.82, 51.8], [-0.77, 1.51, 51.43], [-0.81, 4.5, 51.42], [-7.11, 1.36, 51.18], [-5.7, 5.78, 50.87], [-5.64, 2.87, 50.76], [-4.17, 4.37, 50.42], [-10.52, 1.41, 50.37], [-10.53, 4.42, 50.18], [-2.78, 5.83, 49.82], [-2.74, 2.95, 49.97], [-12.36, 1.43, 49.73], [-9.08, 2.79, 49.73], [-9.08, 0.04, 49.72], [-1.41, 4.37, 49.29], [-7.76, 4.38, 49.31], [-6.45, 0.01, 48.8], [-6.47, 2.77, 48.79], [-3.13, 1.47, 48.7], [-0.08, 2.98, 48.66], [-0.08, 5.79, 48.67], [-5.0, 4.36, 48.38], [-5.03, 1.41, 48.2], [-11.32, 4.39, 48.08], [-9.85, 2.9, 47.73], [-9.85, 5.87, 47.73], [-8.39, 1.4, 47.38], [-2.05, 4.39, 47.26], [-2.07, 1.39, 47.08], [-7.0, 2.82, 46.8], [-7.0, 5.95, 46.8], [-3.95, 4.39, 46.75], [-0.62, 5.75, 46.65], [-0.64, 3.01, 46.66], [-5.63, 1.41, 46.19], [-11.95, 1.41, 46.19], [-10.65, 3.02, 45.74], [-10.62, 5.76, 45.73], [-7.32, 4.38, 45.64], [-4.26, 5.95, 45.58], [-4.26, 2.82, 45.59], [-9.19, 1.42, 45.31], [-9.22, 4.38, 45.13], [-2.87, 1.42, 45.01], [-1.41, 5.87, 44.65], [-1.41, 2.9, 44.66], [-12.58, 4.38, 44.3], [-6.24, 1.41, 44.19], [-6.26, 4.37, 44.0], [-11.19, 5.8, 43.73], [-11.19, 2.97, 43.73], [-8.14, 1.41, 43.67], [-4.81, 2.78, 43.58], [-4.83, 0.03, 43.58], [-9.82, 4.38, 43.12], [-3.5, 4.39, 43.12], [-2.21, 0.04, 42.66], [-2.18, 2.79, 42.66], [-11.51, 1.4, 42.57], [-8.45, 2.97, 42.51], [-8.45, 5.8, 42.51], [-0.75, 4.4, 42.24], [-0.78, 1.41, 42.05], [-7.06, 4.39, 41.93], [-5.6, 2.9, 41.58], [-5.6, 5.87, 41.58], [-4.14, 1.4, 41.23], [-10.43, 4.39, 41.11], [-10.45, 1.39, 40.93], [-2.75, 2.82, 40.65], [-2.74, 5.95, 40.65], [-12.32, 4.39, 40.6], [-8.99, 5.75, 40.5], [-9.02, 3.01, 40.51], [-1.38, 1.41, 40.05], [-7.69, 1.41, 40.04], [-6.39, 3.02, 39.59], [-6.37, 5.76, 39.58], [-3.07, 4.38, 39.49], [-0.01, 5.95, 39.43], [-0.01, 2.82, 39.44], [-4.94, 1.42, 39.16], [-4.96, 4.38, 38.98], [-11.25, 1.42, 38.86], [-9.79, 5.87, 38.5], [-9.79, 2.9, 38.51], [-8.32, 4.38, 38.16], [-1.98, 1.41, 38.04], [-2.0, 4.37, 37.86], [-6.93, 5.8, 37.58], [-6.93, 2.97, 37.58], [-3.88, 1.41, 37.52], [-0.55, 2.78, 37.43], [-0.58, 0.03, 37.43], [-5.56, 4.38, 36.97], [-11.88, 4.39, 36.97], [-10.58, 0.04, 36.51], [-10.56, 2.79, 36.51], [-7.26, 1.4, 36.42], [-4.2, 2.97, 36.36], [-4.2, 5.8, 36.36], [-9.13, 4.4, 36.09], [-9.15, 1.41, 35.9], [-2.81, 4.39, 35.78], [-1.34, 2.9, 35.43], [-1.34, 5.87, 35.43], [-12.51, 1.4, 35.08], [-6.18, 4.38, 34.96], [-6.2, 1.41, 34.78], [-11.12, 2.81, 34.51], [-11.12, 5.95, 34.5], [-8.07, 4.44, 34.45], [-4.74, 5.76, 34.38], [-4.75, 3.01, 34.36], [-9.78, 1.41, 33.87], [-3.44, 1.41, 33.88], [-2.12, 3.01, 33.45], [-2.13, 5.76, 33.41], [-11.48, 4.38, 33.43], [-8.43, 0.0, 33.22], [-8.42, 2.86, 33.33], [-0.67, 1.4, 32.98], [-0.71, 4.39, 32.81], [-7.02, 1.46, 32.73], [-5.58, 5.87, 32.43], [-5.53, 2.88, 32.32], [-4.09, 4.36, 32.0], [-10.37, 1.47, 31.85], [-10.41, 4.41, 31.76], [-2.69, 5.79, 31.34], [-2.67, 2.96, 31.44], [-12.26, 1.36, 31.3], [-8.89, 2.83, 31.32], [-8.88, 0.16, 31.17], [-1.37, 4.31, 30.76], [-7.64, 4.41, 30.7], [-6.2, 5.88, 30.56], [-6.39, 2.66, 30.32], [-3.1, 1.47, 30.3], [-12.55, 2.99, 30.21], [-0.06, 5.69, 30.14], [-4.99, 4.27, 30.0], [-4.95, 1.26, 29.79], [-11.22, 4.4, 30.03], [-10.04, 5.78, 29.44]], "relaxed_positions_A": [[-8.42, 2.98, 6.57], [-6.32, 0.0, 6.75], [-8.42, 0.0, 9.62], [-6.32, 2.98, 9.53], [-8.42, 2.98, 12.54], [-6.31, 0.0, 12.54], [-8.42, 0.0, 15.52], [-6.31, 2.98, 15.52], [-8.42, 2.98, 18.5], [-6.31, 0.0, 18.5], [-8.42, 0.0, 21.47], [-6.31, 2.98, 21.47], [-8.44, 2.97, 24.35], [-6.25, 5.92, 24.32], [-8.43, 5.76, 27.11], [-6.66, 2.72, 27.41], [-4.21, 2.98, 6.57], [-2.11, 0.0, 6.75], [-4.21, 0.0, 9.62], [-2.11, 2.98, 9.53], [-4.21, 2.98, 12.54], [-2.1, 0.0, 12.54], [-4.21, 0.0, 15.52], [-2.1, 2.98, 15.52], [-4.21, 2.98, 18.5], [-2.1, 0.0, 18.5], [-4.21, 0.0, 21.47], [-2.1, 2.98, 21.47], [-4.18, 2.9, 24.5], [-2.02, 0.05, 24.56], [-4.32, 5.58, 27.36], [-2.44, 2.69, 28.01], [-12.63, 2.98, 6.57], [-10.53, 0.0, 6.75], [-0.0, 0.0, 9.62], [-10.53, 2.98, 9.53], [0.0, 2.98, 12.54], [-10.52, 0.0, 12.54], [0.0, 0.0, 15.52], [-10.52, 2.98, 15.52], [0.0, 2.98, 18.5], [-10.52, 0.0, 18.5], [0.0, 0.0, 21.47], [-10.52, 2.98, 21.47], [-0.02, 3.11, 24.47], [-10.61, 0.09, 24.34], [-12.22, 0.9, 27.59], [-9.24, 2.8, 28.58], [-1.32, 2.66, 53.93], [-12.53, 1.85, 53.12], [-6.16, 4.21, 53.51], [-6.22, 1.15, 53.19], [-11.1, 3.03, 52.94], [-11.38, 0.29, 53.11], [-7.86, 4.42, 52.66], [-4.8, 5.6, 52.75], [-5.07, 2.81, 52.65], [-9.88, 1.48, 52.34], [-3.54, 1.4, 52.62], [-2.38, 3.17, 52.08], [-2.31, 5.86, 51.79], [-11.53, 4.67, 51.9], [-8.61, 0.01, 51.84], [-8.5, 2.82, 51.82], [-0.78, 1.52, 51.46], [-0.83, 4.5, 51.44], [-7.13, 1.36, 51.2], [-5.72, 5.78, 50.89], [-5.65, 2.87, 50.78], [-4.19, 4.37, 50.44], [-10.53, 1.42, 50.39], [-10.55, 4.43, 50.2], [-2.8, 5.83, 49.84], [-2.75, 2.96, 49.99], [-12.37, 1.43, 49.75], [-9.1, 2.79, 49.75], [-9.09, 0.05, 49.74], [-1.43, 4.37, 49.31], [-7.78, 4.38, 49.33], [-6.47, 0.02, 48.82], [-6.49, 2.77, 48.81], [-3.15, 1.48, 48.72], [-0.1, 2.99, 48.68], [-0.1, 5.8, 48.69], [-5.02, 4.37, 48.4], [-5.05, 1.41, 48.22], [-11.33, 4.4, 48.1], [-9.87, 2.9, 47.75], [-9.87, 5.88, 47.75], [-8.41, 1.4, 47.4], [-2.07, 4.39, 47.28], [-2.09, 1.4, 47.1], [-7.02, 2.82, 46.82], [-7.01, 5.95, 46.82], [-3.96, 4.39, 46.77], [-0.63, 5.76, 46.67], [-0.66, 3.01, 46.68], [-5.65, 1.41, 46.22], [-11.96, 1.41, 46.21], [-10.67, 3.02, 45.76], [-10.64, 5.77, 45.75], [-7.34, 4.38, 45.66], [-4.28, 5.95, 45.6], [-4.28, 2.82, 45.61], [-9.21, 1.43, 45.33], [-9.24, 4.39, 45.15], [-2.89, 1.42, 45.03], [-1.43, 5.88, 44.67], [-1.43, 2.9, 44.68], [-12.59, 4.38, 44.33], [-6.25, 1.41, 44.21], [-6.28, 4.38, 44.03], [-11.2, 5.8, 43.75], [-11.2, 2.97, 43.75], [-8.15, 1.42, 43.69], [-4.82, 2.78, 43.6], [-4.85, 0.03, 43.6], [-9.84, 4.39, 43.14], [-3.52, 4.39, 43.14], [-2.22, 0.04, 42.68], [-2.2, 2.79, 42.68], [-11.53, 1.41, 42.59], [-8.47, 2.98, 42.53], [-8.47, 5.8, 42.53], [-0.77, 4.4, 42.26], [-0.79, 1.41, 42.07], [-7.08, 4.4, 41.95], [-5.62, 2.9, 41.6], [-5.62, 5.88, 41.6], [-4.15, 1.4, 41.25], [-10.44, 4.39, 41.13], [-10.46, 1.4, 40.95], [-2.76, 2.82, 40.67], [-2.76, 5.95, 40.67], [-12.34, 4.39, 40.62], [-9.01, 5.76, 40.52], [-9.03, 3.01, 40.53], [-1.39, 1.41, 40.07], [-7.71, 1.41, 40.06], [-6.41, 3.02, 39.61], [-6.39, 5.77, 39.6], [-3.09, 4.38, 39.51], [-0.03, 5.95, 39.45], [-0.03, 2.82, 39.46], [-4.96, 1.43, 39.18], [-4.98, 4.39, 39.0], [-11.27, 1.42, 38.88], [-9.8, 5.88, 38.52], [-9.8, 2.9, 38.53], [-8.34, 4.38, 38.18], [-2.0, 1.41, 38.06], [-2.02, 4.38, 37.88], [-6.95, 5.8, 37.6], [-6.95, 2.97, 37.6], [-3.9, 1.42, 37.54], [-0.57, 2.78, 37.45], [-0.59, 0.03, 37.45], [-5.58, 4.39, 36.99], [-11.9, 4.39, 36.99], [-10.6, 0.04, 36.53], [-10.57, 2.79, 36.53], [-7.27, 1.41, 36.44], [-4.21, 2.98, 36.38], [-4.21, 5.8, 36.39], [-9.14, 4.4, 36.11], [-9.17, 1.41, 35.92], [-2.82, 4.4, 35.8], [-1.36, 2.9, 35.45], [-1.36, 5.88, 35.45], [-12.53, 1.4, 35.1], [-6.19, 4.39, 34.99], [-6.21, 1.4, 34.8], [-11.14, 2.82, 34.53], [-11.13, 5.96, 34.53], [-8.09, 4.47, 34.47], [-4.76, 5.77, 34.4], [-4.78, 3.0, 34.37], [-9.77, 1.41, 33.9], [-3.46, 1.41, 33.9], [-2.14, 3.0, 33.47], [-2.14, 5.77, 33.43], [-11.49, 4.39, 33.43], [-8.43, 0.03, 33.23], [-8.41, 2.87, 33.4], [-0.68, 1.4, 33.01], [-0.73, 4.38, 32.87], [-7.04, 1.47, 32.72], [-5.55, 5.89, 32.46], [-5.56, 2.9, 32.36], [-4.11, 4.34, 32.02], [-10.36, 1.51, 31.85], [-10.41, 4.52, 31.8], [-2.71, 5.78, 31.39], [-2.67, 2.98, 31.45], [-12.27, 1.31, 31.32], [-8.98, 2.91, 31.41], [-8.92, 0.16, 31.16], [-1.26, 4.32, 30.83], [-7.65, 4.41, 30.79], [-6.21, 5.85, 30.59], [-6.52, 2.61, 30.23], [-3.17, 1.47, 30.37], [-12.5, 2.96, 30.23], [0.04, 5.65, 30.24], [-5.06, 4.21, 30.01], [-5.02, 1.24, 29.79], [-11.11, 4.27, 29.94], [-9.97, 5.76, 29.45]], "largest_force_eV_per_A": 0.053}, "notes_on_the_results": {"warnings": ["Alone, the slab of Mg₃Nb₆O₁₁ has states deep in its gap, as a face that isn't fully reconstructed does. Its bare levels, the dipole and the work may therefore be far from a real surface's, and so may the line-up where the crystals hardly bond.", "The joined cell has next to no gap in r²SCAN, so the offsets depend on how the states there are filled.", "The joined cell has rearranged, moving an atom of Au in CsAu by 1.7 Å, and another search could end elsewhere."]}, "run_times": ["structure search with the learned potential PET-MAD and D3 (208 atoms): 456 s on 16 vCPUs (AMD EPYC).", "r²SCAN+rVV10 potentials and edges of a bulk crystal in our DFT code, 2 runs (2 to 20 atoms): 4 to 6 s each on 16 vCPUs (AMD EPYC).", "HSE06 band edges of a bulk crystal in our DFT code, 2 runs (2 to 20 atoms): 5 to 12 s each on 16 vCPUs (AMD EPYC).", "r²SCAN+rVV10 relaxation of a slab in our DFT code, 3 runs (48 to 208 atoms): 25 to 1,869 s each on 16 vCPUs (AMD EPYC, Intel Xeon).", "r²SCAN+rVV10 single point of a slab in our DFT code, 3 runs (48 to 208 atoms): 19 to 400 s each on 16 vCPUs (AMD EPYC, Intel Xeon)."]}